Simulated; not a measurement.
{"formula": "CaMoN2", "space_group": "P6_3/mmc", "property": "elastic stiffness", "method": {"name": "r²SCAN, from the stresses under strains of about 1% with the atoms relaxed, at 0 K", "program": "dft", "known_error": "In our tests of r²SCAN on semiconductors and insulators without moments, the bulk modulus was typically 6% from the measured one (167 crystals), and the shear modulus 4%, mostly too high (57). The strained cells have tetrahedra with Blöchl's correction."}, "notes": ["The constants are the independent ones, in Voigt's notation, with x along a and y in the plane of a and b.", "The first three moduli are a polycrystal's, as Hill's means of Reuss's and Voigt's bounds, and they give the sound speeds and the Debye temperature. The hydrostatic bulk modulus is a single crystal's, in the limit of zero pressure. The minimum conductivity is Cahill's estimate of what vibrations alone would carry in the same solid fully disordered, at high temperature, and isn't the crystal's.", "An elastically stable crystal can still have unstable vibrations."], "caution": "The crystal's structure or ground state is in some doubt; see the notes after the results.", "values": {"bulk_modulus_GPa": 235, "shear_modulus_GPa": 162, "young_modulus_GPa": 395, "poisson_ratio": 0.22, "elastically_stable": true, "elastic_constants_GPa": {"C11": 438, "C12": 154, "C13": 103, "C33": 515, "C44": 166}, "density_g_per_cm3": 6.07, "hydrostatic_bulk_modulus_GPa": 235, "bulk_modulus_bounds_GPa": [235, 235], "shear_modulus_bounds_GPa": [161, 164], "universal_anisotropy_index": 0.09, "bulk_over_shear_modulus": 1.45, "young_moduli_along_x_y_z_GPa": [375, 375, 480], "linear_compressibilities_along_x_y_z_per_TPa": [1.45, 1.45, 1.36], "longitudinal_sound_speed_km_per_s": 8.62, "transverse_sound_speed_km_per_s": 5.17, "mean_sound_speed_km_per_s": 5.72, "debye_temperature_K": 761, "minimum_lattice_thermal_conductivity_W_per_m_K": 2.1}, "structure": {"cell": {"a": 3.02, "c": 11.372}, "sites": [["Ca", "2a", 0, 0, 0], ["Mo", "2c", "1/3", "2/3", 0.25], ["N", "4f", "1/3", "2/3", 0.6401]], "relaxed_in": "r²SCAN", "starting_structure": "a guess, made by putting other elements into another crystal's structure, and relaxing or resizing it with learned potentials"}, "ground_state": {"method": "r²SCAN", "program": "dft", "energy_above_hull_meV_per_atom": 0, "magnetic_order": "none"}, "notes_on_the_results": {"notes": ["The remaining notes are on the crystal's structure and ground state.", "In r²SCAN, a gap as narrow as this crystal's is often half the real one, or less."]}, "run_times": {"this_property": ["r²SCAN relaxation in a fixed cell for the elastic constants, 4 runs (8 atoms, 2,904 k-points): from 9 s (3 steps) to 31 s (4 steps) on 16 vCPUs (AMD EPYC), summing to 81 s."]}}